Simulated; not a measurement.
{"formula": "Y2AtCl2", "space_group": "C2/m", "property": "orbital make-up of the electronic states", "method": {"name": "r²SCAN+rVV10, with Löwdin's projections of the states", "program": "our DFT code", "known_error": "In our tests on 61 crystals, our DFT code and VASP agreed within 0.05 eV on a centre and 1 point on a share nine times in ten, but another choice of orbitals often changes a share by 10 to 60% of itself, and typically moves a centre by 0.1 eV, or by 0.3 for an early metal's d and 0.7 for a metal's p."}, "notes": ["Our DFT code projects the states on free atoms' orbitals, made orthogonal by Löwdin's method, and our own script averages over energy, so counts and shares are approximate.", "A shell's centre is the mean energy of the middle 80% of its filled states, over all its element's atoms, and its marks are the means around their 10% and 90% points. Its count includes its share of the bonds, so a formally empty shell has one too.", "Energies are from the valence-band top, and states are counted down to −17 eV. A shell may have gaps between its marks, so its centre is a mean and needn't be a level. Weight in a distant band can pull a mark far out, and the centre too.", "The shares of the highest filled and the lowest empty state are means over any states that are degenerate with them. Those within 0.3 eV can differ, since a flatter band nearby can outweigh that state.", "The rest of the states lies in shells that aren't named, such as most elements' outer s, or in no orbital, as between the atoms. Most metals' empty p shells aren't projected on, so their neighbours' counts and shares take in part of that weight.", "The d shell of Y is wide enough to take in part of the neighbours' states, so its weight in the filled states can be too high.", "These states are calculated without spin–orbit coupling, which would split At 6p.", "The remaining notes are on the crystal's structure and ground state.", "Nearly all the compounds of At from which the hull is built are copies of like elements' compounds, so a missing competing phase is likelier than usual.", "Spin–orbit coupling, left out unless a result names it, is strong in At. In our r²SCAN tests it raised four astatides' formation energies by 0.2 eV per At atom, lowered KAtF₄'s by as much, and narrowed the astatides' gaps by up to 0.9 eV."], "caution": "The crystal's structure or ground state is in some doubt; see the notes after the results.", "values": {"filled_shells": {"Y 4d": {"electrons_per_atom": 1.8, "centre_eV": -2.18, "lower_mark_eV": -6.5, "upper_mark_eV": -0.1}, "At 6p": {"electrons_per_atom": 5.2, "centre_eV": -3.35, "lower_mark_eV": -4.9, "upper_mark_eV": -2.1}, "Cl 3p": {"electrons_per_atom": 5.4, "centre_eV": -5.93, "lower_mark_eV": -7.0, "upper_mark_eV": -4.9}}, "shares_within_0.3_eV_of_the_valence_band_top_percent": {"Y 4d": 82, "Cl 3p": 4, "At 6p": 2, "the rest": 13}, "shares_within_0.3_eV_of_the_conduction_band_bottom_percent": {"Y 4d": 85, "Cl 3p": 3, "At 6p": 2, "the rest": 10}, "shares_of_the_highest_filled_state_percent": {"Y 4d": 84, "Cl 3p": 7, "At 6p": 4, "the rest": 6}, "shares_of_the_lowest_empty_state_percent": {"Y 4d": 84, "Cl 3p": 1, "At 6p": 1, "the rest": 13}}, "structure": {"cell": {"a": 15.249, "b": 3.968, "c": 10.769, "beta": 116.59}, "sites": [["Y", "4i", 0.0917, 0, 0.4567], ["Y", "4i", 0.3718, 0, 0.2291], ["At", "4i", 0.1376, 0, 0.0158], ["Cl", "4i", 0.2747, 0, 0.3907], ["Cl", "4i", 0.4406, 0, 0.7345]], "relaxed_in": "r²SCAN+rVV10", "starting_structure": "a guess, made by putting other elements into another crystal's structure, with its cell estimated from like compounds, by learned potentials and a fit to DFT's volumes"}, "ground_state": {"method": "r²SCAN+rVV10", "program": "our DFT code", "energy_above_hull_meV_per_atom": 4, "magnetic_order": "none"}, "notes_on_the_results": {"notes": ["The remaining notes are on the crystal's structure and ground state.", "At its size, the gap in r²SCAN+rVV10 is typically 20 to 40% too narrow, by our tests, and can be under half the real one."]}, "run_times": {"this_property": ["Our DFT code, r²SCAN+rVV10 single point with density of states (10 atoms, 8×8×8 k-mesh, 15×15×15 k-mesh for the density of states): 4.4 min on 16 vCPUs (Intel Xeon)."]}}